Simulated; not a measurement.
{"property": "migration barrier, by several methods", "host": "SrS", "host_structure": "rock-salt", "defect": "vacancy of Sr", "charge": -2, "unpaired_electrons": 0, "definition": "One hop of an atom of Sr into the fully charged vacancy, over the shortest distance between two sites of that element (in r²SCAN's perfect crystal, 4.27 Å), counted from the lower of its two ends. It had one elastic band, and no other path or form was sought, so it needn't be the barrier to long-range diffusion. That charge needn't be the stable one.", "in_every_method": "The structures are r²SCAN's, in fixed supercells on the host's r²SCAN lattice, and the other methods' values are at those. A method shares the doubts of those that it builds on. There is no zero-point, thermal or spin–orbit term, and the two functionals have no added dispersion term. The supercells have no spin polarisation. A charged cell has a uniform background, and no correction, which would nearly cancel in a barrier.", "check_against_measurements": "The measured barriers were in cubic halides, LiH, MgO and SrTiO₃, and all but one were under 1 eV, so they say little of other oxides, nitrides or higher charges, whose errors may be several times as large.", "methods": [{"method": "r²SCAN", "program": "dft", "how": "Plane-wave PAW DFT at 520 eV, in 216 sites. The structures were relaxed with Γ alone, and the value is from single points with one mean-value k-point.", "known_error": "It missed 18 measured barriers of vacancies in simple salts and oxides by 0.10 eV on average (at worst 0.34 too low).", "barrier_eV": 1.91, "energies_of_the_band's_images_as_relaxed_eV": [0.0, 0.37, 1.41, 1.9, 1.41, 0.37, 0.0]}, {"method": "HSE06", "program": "dft", "how": "r²SCAN's value, plus the change from r²SCAN to HSE06 in self-consistent single points, in 64 sites at 520 eV with one mean-value k-point.", "known_error": "It missed 18 measured barriers of vacancies in simple salts and oxides by 0.12 eV on average (at worst 0.38 too low).", "barrier_eV": 1.84}, {"method": "RPA+ on r²SCAN's orbitals", "program": "dft", "how": "r²SCAN's value, plus the change from r²SCAN to exact exchange with random-phase correlation and a local short-range correction, evaluated once on r²SCAN's orbitals. That is for the whole cell of 64 sites at 500 eV, without the cores' correlation, at the one k-point (½, ½, 0).", "known_error": "It missed 18 measured barriers of vacancies in simple salts and oxides by 0.09 eV on average (at worst 0.33 too low). Another k-point moved its change by up to 0.24 eV in a test with a small gap, and by 0.03 or less in four others.", "barrier_eV": 1.97, "each_run_with_its_scf": ["13.3 minutes on 32 vCPUs, with 17 GiB", "15.5 minutes on 32 vCPUs, with 16 GiB"]}, {"method": "RPA+ on HSE06's orbitals", "program": "dft", "how": "HSE06's value, plus the change from HSE06 to exact exchange with random-phase correlation and a local short-range correction, evaluated once on HSE06's orbitals. That is for the whole cell of 64 sites at 500 eV, without the cores' correlation, at the one k-point (½, ½, 0).", "known_error": "It missed 18 measured barriers of vacancies in simple salts and oxides by 0.09 eV on average (at worst 0.34 too low). Other k-points moved its change by up to 0.05 eV in five hops in Si and Ge.", "barrier_eV": 1.97, "each_run_with_its_scf": ["16.6 minutes on 32 vCPUs, with 21 GiB", "18.6 minutes on 32 vCPUs, with 21 GiB"]}, {"method": "CCSD(T) embedded in RPA+", "program": "dft", "how": "The value in RPA+ on HSE06's orbitals, plus the change when coupled cluster with singles, doubles and perturbative triples replaces it for 64 electrons on and around 1 Sr and 7 S, in the same cell and at the same k-point. It keeps about 8 to 11 virtual natural orbitals for each occupied one, with an MP2 correction for more. The rest of the crystal stays in RPA+.", "known_error": "It missed 18 measured barriers of vacancies in simple salts and oxides by 0.09 eV on average (at worst 0.34 too low). A larger region or more virtual orbitals moved it by up to 0.03 eV in five simple closed-shell hops.", "barrier_eV": 1.98, "each_run_with_its_scf_and_rpa": ["53.6 minutes on 32 vCPUs, with 40 GiB", "61.6 minutes on 32 vCPUs, with 40 GiB"]}], "warnings_in_those_runs": {"correlation_precision": "With these settings, the correlated method runs partly below double precision."}, "structures": {"about": "r²SCAN's places in the smaller cell, in Å, of the atoms near the change, at the minimum and then at the saddle, where like atoms are paired by nearness. A star marks CCSD(T)'s region.", "unit_cell_ang": [[6.042, 0.0, 0.0], [0.0, 6.042, 0.0], [0.0, 0.0, 6.042]], "supercell_ang": [[12.083, 0.0, 0.0], [0.0, 12.083, 0.0], [0.0, 0.0, 12.083]], "atoms": ["Sr* 0.00 0.00 0.00 → -1.45 0.41 1.45", "S* 0.19 0.00 2.96 → 0.42 -0.02 3.32", "S* -2.96 0.00 -0.19 → -3.32 -0.02 -0.42", "S* 0.07 3.03 -0.07 → -0.08 2.96 0.08", "S* 0.07 -3.03 -0.07 → -0.02 -3.07 0.02", "S* 0.09 0.00 -3.08 → 0.04 -0.01 -3.10", "S* 3.08 0.00 -0.09 → 3.10 -0.01 -0.04", "S* -2.96 3.15 2.96 → -2.82 2.96 2.82"]}, "run_times": ["r²SCAN relaxation of the crystal, in the DFT code (8 atoms): 12 s on 16 vCPUs (AMD EPYC).", "r²SCAN relaxation, in the DFT code, 4 runs (63 to 215 atoms): 17 to 102 s each on 16 vCPUs (AMD EPYC).", "r²SCAN elastic band, in the DFT code, 2 runs (63 to 215 atoms): 50 to 180 s each on 32 vCPUs (AMD EPYC).", "r²SCAN single point, in the DFT code, 4 runs (63 to 215 atoms): 10 to 98 s each on 16 vCPUs (AMD EPYC).", "HSE06 single point, in the DFT code, 2 runs (63 atoms): 45 to 55 s each on 16 vCPUs (AMD EPYC).", "RPA+ single point on r²SCAN's orbitals, in the DFT code, 2 runs (63 atoms): 798 to 931 s each on 32 vCPUs (AMD EPYC).", "RPA+ single point on HSE06's orbitals, in the DFT code, 2 runs (63 atoms): 996 to 1,115 s each on 32 vCPUs (AMD EPYC).", "CCSD(T) within RPA+ single point on HSE06's orbitals, in the DFT code, 2 runs (63 atoms): 3,217 to 3,698 s each on 32 vCPUs (AMD EPYC)."]}